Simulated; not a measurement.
{"material": "P2/c ScTaO₄(11-1) on P2₁/m Zn₃Mo₂O₉(101)", "family": "junctions of semiconductors and insulators", "design": {"substrate": "Zn3Mo2O9", "film": "ScTaO4", "fit": 1}, "method": "One abrupt interface between two stoichiometric slabs in vacuum, at 0 K, with the film strained to the substrate. Indices are on the axes of each space group's standard setting. Each crystal was relaxed beforehand in r²SCAN+rVV10 in VASP. The learned potential PET-MAD ranked its faces and endings, and with D3 chose the arrangement, and but for magnetic metals and some other magnets set the film's thinning and inner displacements and each slab's far face, which DFT holds as they are. r²SCAN+rVV10 in our DFT code (PAW, 480 eV, dipole correction) relaxed up to 6 Å on each side of the interface, and the same atoms of each slab alone, for up to three pairs of endings. The values are those of the pair with the highest work of separation less the cost of its two cuts, which is the potential's less what the bare slabs gain in DFT. Band edges are those of the unstrained bulk crystals in HSE06, plus any spin–orbit shift from r²SCAN in VASP, lined up by the atoms' potentials in each slab's middle, and followed to the interface along any field there.", "check_against_measurements": {"summary": "The valence offsets were compared with published measurements on 103 pairs, whatever face was measured, and the conduction offsets on 40, many of them derived from measured gaps. They were 0.91 and 0.93 eV off (root mean square). Half of the valence offsets were within 0.38 eV, but 19 missed by over 1 eV, and the worst by 3.9 eV. Sorted afterwards, those with a face that is said to be made neutral by a partly filled plane, or with a warning of a field, did no better than predicting no change, and those with a gap of over 6 eV were about 1.2 eV off. The work and the dipole are unchecked. About a fifth of the library was added after this comparison: most of its magnets, ordered alloys and semimetals, every crystal of over 24 atoms, and those with Pr, Nd or a noble gas.", "properties": {"valence offset": {"bar": "missed, with a mean error in a change of 0.92 eV, against a bar of 0.35 and 1.76 for predicting no change", "least_change_taken_as_resolved": "0.95 eV"}, "conduction offset": {"bar": "missed, with a mean error in a change of 0.70 eV, against a bar of 0.35 and 1.42 for predicting no change", "least_change_taken_as_resolved": "0.95 eV"}}}, "warnings": ["Only those faces of Zn₃Mo₂O₉ that have small cells were tried, so it may have one of lower energy.", "Nothing tests how far the two crystals would react in time, or whether this interface could be grown. Other faces, endings or oxygen contents can give very different values."], "caution": "Some of these results are doubtful; see the notes after them.", "substrate": {"formula": "Zn3Mo2O9", "space_group": "P2_1/m", "lattice_lengths_A": [7.721, 7.091, 8.348], "face": "(101)", "cells_in_the_ending": 1, "outer_planes_before_relaxing": "ZnO₂, O at 0.3 Å, MoO at 1.0 Å, ZnMoO₄ at 1.6 Å (the cut goes through a plane of Zn₂O₄, and leaves it partly filled, with ZnO₂)", "on_the_relaxed_bare_face": "each element's outermost atom lies at a depth of 0.0 Å for O, 0.3 Å for Zn and 0.9 Å for Mo", "hse06_gap_eV": 4.4, "r2scan_rvv10_gap_without_spin_orbit_coupling_eV": 3.17, "spin_orbit_coupling_included": true, "bare_ionisation_energy_eV": 7.85, "bare_electron_affinity_eV": 3.45}, "film": {"formula": "ScTaO4", "space_group": "P2/c", "lattice_lengths_A": [4.803, 5.675, 5.108], "face": "(11-1)", "cells_in_the_ending": 1, "outer_planes_before_relaxing": "O₂, O at 0.4 Å, ScTaO₂ at 1.1 Å, ScTa at 1.4 Å", "on_the_relaxed_bare_face": "each element's outermost atom lies at a depth of 0.0 Å for O, 0.8 Å for Sc and 1.0 Å for Ta", "note": "The lattice lengths are the unstrained crystal's, and the bare levels the strained film's.", "hse06_gap_eV": 5.79, "r2scan_rvv10_gap_without_spin_orbit_coupling_eV": 4.66, "spin_orbit_coupling_included": true, "bare_ionisation_energy_eV": 8.37, "bare_electron_affinity_eV": 2.58}, "fit": "2 cells of ScTaO₄(11-1) on 1 of Zn₃Mo₂O₉(101), with [101] along [010], in 97.3 Å² and 284 atoms; the film is strained by +4.2% and +0.8% in the plane and −1.8% along its normal", "values": {"valence_offset_eV": -0.01, "conduction_offset_eV": 1.38, "work_of_separation_J_per_m2": 1.01, "shortest_distance_across_A": 1.97, "interface_dipole_eV": 0.51, "alignment": "between types I and II, as the two valence edges are nearly level"}, "standard_errors": {}, "definitions": {"valence_offset_eV": "The film's valence edge less the substrate's.", "conduction_offset_eV": "The film's conduction edge less the substrate's.", "work_of_separation_J_per_m2": "The energy to part the interface into two relaxed slabs, with the film still strained.", "shortest_distance_across_A": "The shortest distance between an atom of the substrate and one of the film.", "interface_dipole_eV": "How far joining raises the film's levels against the substrate's, from where a common vacuum level puts them."}, "search": ["the learned potential PET-MAD, with D3's dispersion, relaxed 32 placings, and has a work of separation of 1.01 J/m² for this one", "Zn₃Mo₂O₉ ends, before relaxing and in one cell of its face, in ZnO₂, O at 0.3 Å, MoO at 1.0 Å, ZnMoO₄ at 1.6 Å (the cut goes through a plane of Zn₂O₄, and leaves it partly filled, with ZnO₂)", "ScTaO₄ ends, before relaxing and in one cell of its face, in O₂, O at 0.4 Å, ScTaO₂ at 1.1 Å, ScTa at 1.4 Å"], "other_endings": [], "bonding": "shortest distance across 1.97 Å (O–Zn, the film's atom first); contacts within 1.17 times their covalent radii and 0.7 Å of both atoms' shortest: O–Zn 1.0 per nm² at 1.97 Å, O–Mo 2.1 per nm² at 2.06–2.13 Å, Ta–O 2.1 per nm² at 2.11–2.12 Å, Sc–O 4.1 per nm² at 2.15–2.61 Å", "structure": {"cell_A": [[7.091, 0.0, 0.0], [0.0, 13.726, 0.0], [0.0, 0.0, 51.2]], "symbols": "O O Zn O O Mo O O Zn Mo O O O Zn Zn O O O Mo Zn O O Mo O O Zn O O O O Zn O O Mo O O Zn Mo O O O Zn Zn O O O Mo Zn O O Mo O O Zn O O O O Zn O O Mo O O Zn Mo O O O Zn Zn O O O Mo Zn O O Mo O O Zn O O O O Zn O O Mo O O Zn Mo O O O Zn Zn O O O Mo Zn O O Mo O O Zn O O O O Zn O O Mo O O Zn Mo O O O Zn Zn O O O Mo Zn O O Mo O O Zn O O O O O Sc Ta O O Ta Sc O O O O O O Sc Ta O O Sc Ta O O O O O O Sc Ta O O Ta Sc O O O O O O Sc Ta O O Ta Sc O O O O O O Sc Ta O O Ta Sc O O O O O O Sc Ta O O Sc Ta O O O O O O Sc Ta O O Ta Sc O O O O O O Sc Ta O O Sc Ta O O O O O O Sc Ta O O Ta Sc O O O O O O Sc Ta O O Ta Sc O O O O O O Sc Ta O O Ta Sc O O O O O O Sc Ta O O Sc Ta O O O", "substrate_atoms": 140, "positions_from_the_learned_potential_A": [[0.23, 4.45, 6.53], [3.32, 4.45, 6.53], [5.32, 4.21, 6.88], [1.77, 7.98, 6.74], [5.32, 2.35, 7.37], [1.77, 4.28, 7.43], [0.24, 10.19, 7.75], [3.31, 10.19, 7.75], [5.32, 9.91, 8.15], [1.77, 9.2, 7.91], [1.77, 12.91, 8.17], [1.77, 2.66, 8.12], [5.32, 5.27, 8.48], [3.44, 12.2, 8.57], [0.1, 12.2, 8.58], [1.78, 5.41, 8.79], [5.32, 8.09, 8.58], [5.32, 11.69, 8.85], [5.32, 1.6, 8.97], [1.77, 0.92, 8.97], [6.75, 0.57, 9.12], [3.89, 0.57, 9.12], [5.32, 6.62, 9.56], [1.77, 8.43, 9.5], [5.32, 2.84, 10.21], [1.77, 6.65, 10.3], [6.75, 6.51, 10.6], [3.88, 6.52, 10.6], [0.32, 11.65, 10.62], [3.22, 11.65, 10.62], [5.32, 11.47, 10.81], [1.77, 1.43, 10.91], [5.32, 9.64, 11.53], [1.77, 11.47, 11.63], [0.34, 3.69, 12.02], [3.21, 3.69, 12.02], [5.32, 3.38, 12.09], [1.77, 2.65, 12.16], [1.77, 6.43, 12.27], [1.77, 9.86, 12.31], [5.32, 12.62, 12.35], [3.55, 5.76, 12.64], [0.0, 5.76, 12.64], [1.77, 12.63, 12.94], [5.32, 1.67, 12.98], [5.32, 5.1, 13.02], [5.32, 8.88, 13.12], [1.77, 8.14, 13.2], [6.75, 7.83, 13.27], [3.89, 7.83, 13.27], [5.32, 0.05, 13.67], [1.77, 1.87, 13.75], [5.32, 10.12, 14.37], [1.77, 0.07, 14.5], [6.75, 13.55, 14.7], [3.89, 13.55, 14.7], [0.34, 5.21, 14.76], [3.2, 5.21, 14.76], [5.32, 4.96, 14.97], [1.77, 8.64, 15.09], [5.32, 3.16, 15.72], [1.77, 4.98, 15.79], [0.34, 10.92, 16.19], [3.21, 10.92, 16.19], [5.32, 10.61, 16.26], [1.77, 9.88, 16.34], [1.77, 13.66, 16.44], [1.77, 3.36, 16.48], [5.32, 6.13, 16.52], [3.55, 12.99, 16.82], [0.0, 12.99, 16.82], [1.77, 6.13, 17.12], [5.32, 8.9, 17.16], [5.32, 12.33, 17.19], [5.32, 2.38, 17.3], [1.77, 1.65, 17.38], [6.75, 1.34, 17.45], [3.89, 1.34, 17.45], [5.32, 7.28, 17.85], [1.77, 9.1, 17.92], [5.32, 3.62, 18.54], [1.77, 7.3, 18.67], [6.75, 7.05, 18.88], [3.89, 7.05, 18.88], [0.34, 12.44, 18.93], [3.2, 12.44, 18.93], [5.32, 12.19, 19.14], [1.77, 2.14, 19.26], [5.32, 10.39, 19.89], [1.77, 12.21, 19.96], [0.34, 4.43, 20.36], [3.21, 4.43, 20.36], [5.32, 4.12, 20.43], [1.77, 3.38, 20.51], [1.77, 7.16, 20.62], [1.77, 10.59, 20.65], [5.32, 13.36, 20.69], [3.55, 6.5, 20.99], [0.0, 6.5, 20.99], [1.77, 13.36, 21.29], [5.32, 2.4, 21.33], [5.32, 5.83, 21.36], [5.32, 9.61, 21.47], [1.77, 8.88, 21.55], [6.74, 8.55, 21.64], [3.88, 8.56, 21.68], [5.3, 0.78, 22.01], [1.76, 2.65, 22.12], [5.37, 10.91, 22.63], [1.75, 0.83, 22.82], [6.79, 0.51, 22.94], [3.82, 0.61, 22.98], [0.31, 5.6, 23.15], [3.29, 5.48, 23.16], [5.34, 5.82, 23.3], [1.72, 9.37, 23.47], [5.46, 2.03, 24.85], [1.8, 5.49, 24.15], [0.29, 11.65, 24.53], [3.11, 11.81, 24.17], [5.24, 11.32, 24.55], [1.79, 10.73, 24.58], [1.7, 0.68, 24.81], [1.73, 4.07, 25.2], [5.35, 6.72, 24.99], [3.56, 0.06, 25.03], [6.97, 13.69, 24.98], [1.9, 6.95, 25.07], [5.02, 9.44, 25.04], [5.25, 13.03, 25.27], [5.4, 2.49, 26.52], [1.72, 2.29, 25.92], [0.07, 1.95, 26.96], [3.51, 1.86, 26.69], [5.33, 8.08, 26.12], [2.06, 10.22, 26.28], [5.45, 4.22, 26.44], [1.94, 8.22, 26.55], [6.94, 8.67, 26.73], [3.85, 8.27, 27.15], [4.82, 10.97, 44.67], [0.38, 11.04, 44.43], [2.87, 13.05, 44.37], [0.92, 12.95, 43.83], [2.65, 3.0, 43.69], [5.91, 13.56, 43.84], [1.16, 1.54, 43.77], [4.36, 12.4, 43.53], [6.29, 1.93, 43.28], [4.11, 1.9, 42.96], [2.95, 10.8, 42.67], [5.72, 10.98, 42.3], [1.13, 12.85, 41.83], [3.91, 12.98, 41.63], [6.39, 1.26, 41.38], [4.26, 1.17, 40.96], [2.5, 11.46, 40.92], [2.21, 1.69, 40.73], [1.02, 10.3, 40.59], [6.08, 10.81, 40.32], [0.79, 0.5, 40.4], [3.95, 10.71, 39.93], [6.35, 12.76, 39.7], [2.04, 12.86, 39.49], [4.53, 1.04, 38.86], [0.24, 1.16, 38.65], [2.65, 3.2, 38.41], [0.56, 3.11, 37.95], [5.83, 13.38, 37.94], [2.04, 10.49, 37.77], [4.38, 12.21, 37.63], [4.14, 2.45, 37.47], [2.31, 12.72, 37.46], [0.23, 12.64, 37.0], [2.63, 0.95, 36.75], [5.42, 1.06, 36.54], [0.83, 2.97, 35.91], [3.62, 3.09, 35.7], [2.49, 11.98, 35.46], [0.4, 11.9, 34.99], [2.12, 1.58, 34.99], [5.42, 12.41, 34.82], [0.67, 0.41, 34.68], [3.98, 11.23, 34.51], [5.7, 0.91, 34.51], [3.61, 0.83, 34.04], [6.02, 2.87, 33.8], [1.72, 2.98, 33.59], [0.67, 11.74, 32.96], [3.46, 11.86, 32.76], [5.88, 0.18, 32.52], [3.79, 0.08, 32.06], [1.94, 10.39, 32.03], [1.71, 0.58, 31.85], [4.06, 2.32, 31.7], [0.24, 13.14, 31.52], [2.0, 2.81, 31.51], [6.98, 2.75, 31.08], [5.86, 11.65, 30.84], [1.54, 11.72, 30.58], [4.01, 13.63, 30.08], [6.85, 0.08, 29.8], [2.13, 2.07, 29.46], [0.03, 2.05, 29.1], [5.39, 12.24, 28.97], [5.15, 2.52, 28.58], [3.91, 11.03, 28.66], [1.74, 11.44, 28.52], [3.4, 0.91, 28.55], [6.86, 11.52, 28.12], [2.22, 13.38, 27.92], [5.01, 13.69, 27.8], [1.27, 4.1, 44.67], [3.92, 4.18, 44.43], [6.42, 6.19, 44.37], [4.46, 6.09, 43.83], [6.2, 9.86, 43.69], [2.36, 6.7, 43.84], [4.71, 8.41, 43.77], [0.82, 5.54, 43.53], [2.74, 8.79, 43.28], [0.57, 8.76, 42.96], [6.49, 3.94, 42.67], [2.17, 4.12, 42.3], [4.68, 5.98, 41.83], [0.36, 6.11, 41.63], [2.84, 8.12, 41.38], [0.71, 8.03, 40.96], [6.05, 4.6, 40.92], [5.76, 8.55, 40.73], [4.57, 3.44, 40.59], [2.53, 3.95, 40.32], [4.34, 7.36, 40.4], [0.4, 3.85, 39.93], [2.8, 5.9, 39.7], [5.58, 6.0, 39.49], [0.99, 7.91, 38.86], [3.79, 8.02, 38.65], [6.19, 10.06, 38.41], [4.11, 9.98, 37.95], [2.28, 6.52, 37.94], [5.58, 3.62, 37.77], [0.84, 5.35, 37.63], [0.59, 9.31, 37.47], [5.86, 5.85, 37.46], [3.77, 5.77, 37.0], [6.18, 7.81, 36.75], [1.88, 7.92, 36.54], [4.37, 9.83, 35.91], [0.08, 9.95, 35.7], [6.03, 5.12, 35.46], [3.95, 5.04, 34.99], [5.67, 8.45, 34.99], [1.88, 5.55, 34.82], [4.22, 7.27, 34.68], [0.43, 4.37, 34.51], [2.15, 7.78, 34.51], [0.06, 7.7, 34.04], [2.47, 9.73, 33.8], [5.26, 9.85, 33.59], [4.22, 4.87, 32.98], [7.0, 5.0, 32.76], [2.31, 7.03, 32.54], [0.2, 6.94, 32.12], [5.5, 3.5, 32.03], [5.24, 7.44, 31.89], [0.51, 9.19, 31.72], [3.79, 6.27, 31.59], [5.55, 9.75, 31.55], [3.45, 9.63, 31.12], [2.33, 4.75, 30.88], [5.11, 4.89, 30.64], [0.48, 6.75, 30.14], [3.31, 6.93, 29.84], [5.69, 8.99, 29.57], [3.6, 8.9, 29.2], [1.87, 5.35, 29.04], [1.56, 9.28, 28.82], [0.36, 4.24, 28.72], [5.34, 4.86, 28.58], [0.03, 7.98, 28.79], [3.34, 4.69, 28.18], [5.82, 6.77, 27.94], [1.44, 6.8, 27.82]], "relaxed_positions_A": [[0.23, 4.45, 6.53], [3.32, 4.45, 6.53], [5.32, 4.21, 6.88], [1.77, 7.98, 6.74], [5.32, 2.35, 7.37], [1.77, 4.28, 7.43], [0.24, 10.19, 7.75], [3.31, 10.19, 7.75], [5.32, 9.91, 8.15], [1.77, 9.2, 7.91], [1.77, 12.91, 8.17], [1.77, 2.66, 8.12], [5.32, 5.27, 8.48], [3.44, 12.2, 8.57], [0.1, 12.2, 8.58], [1.78, 5.41, 8.79], [5.32, 8.09, 8.58], [5.32, 11.69, 8.85], [5.32, 1.6, 8.97], [1.77, 0.92, 8.97], [6.75, 0.57, 9.12], [3.89, 0.57, 9.12], [5.32, 6.62, 9.56], [1.77, 8.43, 9.5], [5.32, 2.84, 10.21], [1.77, 6.65, 10.3], [6.75, 6.51, 10.6], [3.88, 6.52, 10.6], [0.32, 11.65, 10.62], [3.22, 11.65, 10.62], [5.32, 11.47, 10.81], [1.77, 1.43, 10.91], [5.32, 9.64, 11.53], [1.77, 11.47, 11.63], [0.34, 3.69, 12.02], [3.21, 3.69, 12.02], [5.32, 3.38, 12.09], [1.77, 2.65, 12.16], [1.77, 6.43, 12.27], [1.77, 9.86, 12.31], [5.32, 12.62, 12.35], [3.55, 5.76, 12.64], [0.0, 5.76, 12.64], [1.77, 12.63, 12.94], [5.32, 1.67, 12.98], [5.32, 5.1, 13.02], [5.32, 8.88, 13.12], [1.77, 8.14, 13.2], [6.75, 7.83, 13.27], [3.89, 7.83, 13.27], [5.32, 0.05, 13.67], [1.77, 1.87, 13.75], [5.32, 10.12, 14.37], [1.77, 0.07, 14.5], [6.75, 13.55, 14.7], [3.89, 13.55, 14.7], [0.34, 5.21, 14.76], [3.2, 5.21, 14.76], [5.32, 4.96, 14.97], [1.77, 8.64, 15.09], [5.32, 3.16, 15.72], [1.77, 4.98, 15.79], [0.34, 10.92, 16.19], [3.21, 10.92, 16.19], [5.32, 10.61, 16.26], [1.77, 9.88, 16.34], [1.77, 13.66, 16.44], [1.77, 3.36, 16.48], [5.32, 6.13, 16.52], [3.55, 12.99, 16.82], [0.0, 12.99, 16.82], [1.77, 6.13, 17.12], [5.32, 8.9, 17.16], [5.32, 12.33, 17.19], [5.32, 2.38, 17.3], [1.77, 1.65, 17.38], [6.75, 1.34, 17.45], [3.89, 1.34, 17.45], [5.32, 7.28, 17.85], [1.77, 9.1, 17.92], [5.32, 3.62, 18.54], [1.77, 7.3, 18.67], [6.75, 7.05, 18.88], [3.89, 7.05, 18.88], [0.34, 12.44, 18.93], [3.2, 12.44, 18.93], [5.32, 12.19, 19.14], [1.77, 2.14, 19.26], [5.32, 10.39, 19.89], [1.77, 12.21, 19.96], [0.34, 4.43, 20.36], [3.21, 4.43, 20.36], [5.32, 4.12, 20.43], [1.77, 3.38, 20.51], [1.77, 7.16, 20.62], [1.77, 10.59, 20.65], [5.32, 13.36, 20.69], [3.55, 6.5, 20.99], [0.0, 6.5, 20.99], [1.77, 13.36, 21.29], [5.32, 2.4, 21.33], [5.32, 5.83, 21.36], [5.32, 9.61, 21.47], [1.77, 8.88, 21.55], [6.74, 8.54, 21.63], [3.89, 8.55, 21.66], [5.3, 0.78, 22.01], [1.76, 2.65, 22.11], [5.36, 10.87, 22.66], [1.76, 0.82, 22.84], [6.79, 0.5, 22.93], [3.82, 0.6, 22.98], [0.31, 5.61, 23.1], [3.28, 5.5, 23.1], [5.33, 5.85, 23.3], [1.74, 9.38, 23.46], [5.48, 2.03, 24.83], [1.8, 5.49, 24.11], [0.3, 11.65, 24.52], [3.11, 11.83, 24.16], [5.27, 11.27, 24.62], [1.8, 10.74, 24.58], [1.69, 0.68, 24.81], [1.74, 4.06, 25.14], [5.33, 6.69, 24.99], [3.56, 0.07, 25.06], [6.97, 13.69, 24.98], [1.89, 6.95, 25.03], [5.07, 9.43, 25.12], [5.25, 13.02, 25.26], [5.41, 2.5, 26.5], [1.73, 2.3, 25.93], [0.07, 1.95, 26.95], [3.53, 1.84, 26.65], [5.34, 8.02, 26.17], [2.08, 10.21, 26.26], [5.48, 4.22, 26.43], [1.93, 8.21, 26.51], [6.96, 8.67, 26.75], [3.82, 8.24, 27.13], [4.82, 10.97, 44.65], [0.38, 11.05, 44.41], [2.88, 13.06, 44.34], [0.92, 12.96, 43.81], [2.66, 3.01, 43.67], [5.91, 13.57, 43.82], [1.17, 1.55, 43.75], [4.36, 12.41, 43.51], [6.29, 1.94, 43.25], [4.11, 1.9, 42.94], [2.95, 10.81, 42.65], [5.72, 10.99, 42.27], [1.13, 12.85, 41.81], [3.91, 12.98, 41.61], [6.39, 1.26, 41.36], [4.26, 1.17, 40.94], [2.5, 11.47, 40.9], [2.21, 1.7, 40.71], [1.03, 10.31, 40.57], [6.08, 10.82, 40.3], [0.79, 0.51, 40.38], [3.95, 10.72, 39.91], [6.35, 12.77, 39.68], [2.04, 12.87, 39.47], [4.54, 1.05, 38.84], [0.24, 1.17, 38.63], [2.65, 3.2, 38.39], [0.57, 3.12, 37.92], [5.83, 13.39, 37.91], [2.04, 10.49, 37.75], [4.38, 12.22, 37.61], [4.14, 2.45, 37.44], [2.31, 12.72, 37.43], [0.23, 12.64, 36.97], [2.63, 0.95, 36.73], [5.43, 1.06, 36.52], [0.83, 2.98, 35.89], [3.63, 3.09, 35.68], [2.49, 11.99, 35.43], [0.4, 11.91, 34.97], [2.12, 1.59, 34.96], [5.42, 12.42, 34.8], [0.68, 0.41, 34.66], [3.98, 11.24, 34.49], [5.7, 0.92, 34.48], [3.61, 0.84, 34.02], [6.02, 2.88, 33.78], [1.72, 2.99, 33.57], [0.68, 11.75, 32.93], [3.46, 11.87, 32.73], [5.88, 0.18, 32.49], [3.78, 0.09, 32.05], [1.95, 10.39, 32.01], [1.71, 0.58, 31.82], [4.06, 2.34, 31.68], [0.24, 13.14, 31.51], [2.0, 2.82, 31.5], [6.98, 2.75, 31.05], [5.88, 11.65, 30.82], [1.56, 11.73, 30.56], [4.01, 13.63, 30.06], [6.85, 0.07, 29.77], [2.13, 2.07, 29.44], [0.03, 2.04, 29.1], [5.41, 12.25, 28.96], [5.15, 2.53, 28.54], [3.92, 11.05, 28.65], [1.76, 11.47, 28.52], [3.41, 0.92, 28.54], [6.87, 11.52, 28.1], [2.23, 13.4, 27.88], [5.02, 13.7, 27.78], [1.27, 4.11, 44.65], [3.92, 4.19, 44.41], [6.42, 6.2, 44.34], [4.47, 6.09, 43.81], [6.2, 9.87, 43.67], [2.36, 6.71, 43.82], [4.71, 8.41, 43.75], [0.82, 5.54, 43.51], [2.75, 8.8, 43.25], [0.57, 8.77, 42.94], [6.49, 3.95, 42.65], [2.17, 4.13, 42.27], [4.68, 5.99, 41.81], [0.36, 6.12, 41.61], [2.84, 8.13, 41.36], [0.71, 8.04, 40.94], [6.05, 4.61, 40.9], [5.76, 8.56, 40.71], [4.57, 3.44, 40.57], [2.53, 3.96, 40.3], [4.34, 7.37, 40.38], [0.41, 3.86, 39.91], [2.8, 5.91, 39.68], [5.59, 6.0, 39.47], [0.99, 7.91, 38.84], [3.79, 8.03, 38.63], [6.2, 10.07, 38.39], [4.11, 9.98, 37.92], [2.29, 6.53, 37.91], [5.59, 3.63, 37.75], [0.84, 5.35, 37.61], [0.59, 9.32, 37.44], [5.86, 5.86, 37.43], [3.77, 5.78, 36.97], [6.18, 7.82, 36.73], [1.88, 7.93, 36.52], [4.37, 9.84, 35.89], [0.08, 9.96, 35.68], [6.03, 5.13, 35.43], [3.95, 5.05, 34.97], [5.67, 8.45, 34.96], [1.88, 5.56, 34.8], [4.22, 7.28, 34.66], [0.43, 4.38, 34.49], [2.15, 7.78, 34.48], [0.07, 7.7, 34.02], [2.47, 9.74, 33.78], [5.26, 9.85, 33.57], [4.22, 4.88, 32.95], [7.0, 5.0, 32.73], [2.31, 7.04, 32.5], [0.21, 6.95, 32.1], [5.5, 3.52, 32.01], [5.24, 7.45, 31.86], [0.52, 9.2, 31.69], [3.79, 6.27, 31.56], [5.55, 9.75, 31.54], [3.46, 9.63, 31.09], [2.33, 4.76, 30.85], [5.11, 4.89, 30.6], [0.47, 6.76, 30.1], [3.3, 6.93, 29.81], [5.69, 8.98, 29.54], [3.62, 8.91, 29.17], [1.87, 5.37, 29.02], [1.57, 9.3, 28.82], [0.35, 4.26, 28.7], [5.33, 4.88, 28.55], [0.06, 8.04, 28.77], [3.33, 4.7, 28.15], [5.81, 6.81, 27.87], [1.42, 6.8, 27.79]], "largest_force_eV_per_A": 0.055}, "notes_on_the_results": {"warnings": ["Zn₃Mo₂O₉'s bare levels, and so the dipole, are those of its partly filled plane, and may be far from a real surface's. So may the line-up, where the crystals hardly bond.", "The joined cell has rearranged, moving an atom of O in Zn₃Mo₂O₉ by 2.0 Å, and another search could end elsewhere."]}, "run_times": ["structure search with the learned potential PET-MAD and D3 (284 atoms): 1,167 s on 16 vCPUs (AMD EPYC).", "r²SCAN+rVV10 potentials and edges of a bulk crystal in our DFT code, 2 runs (12 to 28 atoms): 5 to 9 s each on 16 vCPUs (AMD EPYC).", "HSE06 band edges of a bulk crystal in our DFT code (28 atoms): 12 s on 60 vCPUs (AMD EPYC).", "HSE06 band edges of a bulk crystal in our DFT code (12 atoms): 11 s on 16 vCPUs (AMD EPYC).", "r²SCAN+rVV10 relaxation of a slab in our DFT code, 3 runs (140 to 284 atoms): 106 to 1,407 s each on 16 vCPUs (Intel Xeon).", "r²SCAN+rVV10 single point of a slab in our DFT code (284 atoms): 193 s on 60 vCPUs (Intel Xeon).", "r²SCAN+rVV10 single point of a slab in our DFT code, 2 runs (140 to 144 atoms): 122 to 179 s each on 16 vCPUs (Intel Xeon)."]}